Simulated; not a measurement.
{"film": "amorphous In–Al oxide (In:Al = 2:1)", "defect": "one H in an oxygen vacancy", "series": "Single H atoms in oxygen vacancies in amorphous In–Al oxide (In:Al = 2:1), from site to site", "method": "Plane-wave PAW DFT in our DFT code, at the one k-point (¼, ¼, ¼) and at the film's own fixed lattice. r²SCAN found the structures, with the middle of a smooth cutoff at 330 eV in the searches and then at 540 eV. HSE06, DD-PBE0 and HISS are single points at those structures, at 510 eV. DD-PBE0 has 1/ε∞ = 0.284 of exact exchange, by the film's calculated ε∞, and HISS is a double range-separated hybrid. An even number of electrons was relaxed without spin, and then tested for a lower magnetic state in r²SCAN, but in the hybrids only at saddles with a narrow gap. \"HSE06, relaxed\" is no single point, but has each structure converged again in HSE06. At each charge DFT relaxed starting structures about the site, and for a full shell that stayed there a learned potential proposed more. The lowest form at the site was taken, which needn't be the lowest in the cell. Where hops were searched, it then settled, step by step, into any lower minimum that it reaches with its electrons kept, either over less than 0.2 eV or, if that minimum is no hop away, by a way no higher than its lowest hop. Values are for the settled form unless they say otherwise. Only forms with the H on metal were searched, and a hydroxyl beside trapped electrons may lie lower, as one did by 1.1 eV in r²SCAN in a cell of amorphous SnO₂. Further electrons count as the defect's if a metal within 4.2 Å of the H has a good share of them, so their trap may be a new bond beside it. Some starts at −1 moved metals, an O or the H by 1 to 3 Å to make room for one, and how fast such a form arises is unknown. The learned potential followed up only the first round of those starts, and only where that gave a new or lower form. A hop moves an O or H by over 1.5 Å to another site, or changes what an H is bonded to. It keeps any trapped electrons at every minimum and saddle on its way, and in r²SCAN has a barrier back of at least 0.15 eV. Its barrier is r²SCAN's highest saddle over the start, with no zero-point energy or correction for images. Where it has several, those within 0.1 eV of that one were tested too, and some lower ones, as where its prefactor is large. Its rate adds the waiting time over any of them that lengthens the wait by a quarter or more in some method. An untested one may still be the slowest. A rate is along that one way, and counts no time in any minimum but the start. A hop's end may fall further. A single hop may be undone, so these aren't the activation energies of diffusion. Climbing-image nudged elastic bands (NEBs) ran towards the likeliest neighbouring minima. A saddle was sought at each hump, and any that converged was relaxed down both sides, until saddles, or NEBs with no hump, joined the two ends, or a few rounds had run. The lowest hops found are given, with each sort of end in turn. Rates are from harmonic transition-state theory with quantum modes and no thermal expansion, times Skodje and Truhlar's tunnelling factor for a parabolic barrier. A prefactor is one saddle's rate divided by exp(−barrier/kT), so it includes the zero-point energy, which the barrier leaves out. Every method's rate has r²SCAN's prefactor, in which any other mode within 15 cm⁻¹ of zero counts as 15. The modes are the whole cell's, at the lower cutoff. Structures and charges are r²SCAN's. A metal counts as bonded to O and to H within 2.65 and 2.45 Å for In and 2.35 and 2.2 Å for Al. A bond to O is broken or made if it passes that by 0.15 Å on both sides. Coordinates are in Å from the O, the vacant site, the H or the middle of two H.", "film's_making": "The film is modelled by 6 cubic and periodic cells of 150 atoms, with no surface and no hydrogen of their own. They're fully oxidised (In at +3, Al at +3), so no cation dopes them, and they have no carriers. A learned potential cooled each from a melt, at 30 K/ps from 1,900 to 700 K, at no pressure. Its cations began mixed at random, and cells so small can't show whether they would separate. r²SCAN relaxed the cells to zero pressure, though a cube keeps a shear stress, mostly of 1 to 2 GPa, and aged them: it put a vacancy (neutral, and +2) or a proton at each O, or a hydride beside each metal atom, relaxed, undid that and relaxed again, and kept forms that were over 0.04 eV lower with no O–O or metal–metal bond. A wider search can still find lower ones. A sputtered or ALD film isn't made so, and its structure may differ.", "known_errors": "A random sample of defects was repeated, across some tens of amorphous oxides of In or Sn with various other cations. At the same structures, 55 r²SCAN barriers differed in VASP by 0.04 eV (root mean square; 5% of their mean). Against the RPA at the same structures, 227 barriers differed by 14% of their mean in r²SCAN, 8% in HSE06, 7% in DD-PBE0 and 18% in HISS (root mean squares). On average r²SCAN's were 7% lower, and HISS's 7% higher. The following tests are of the same methods in amorphous In–Ga–Zn oxides, and not in this film. At 34 sites r²SCAN's search was repeated with twice the effort and another seed. Of their 50 lowest barriers, 37 stayed within 0.05 eV. The rest moved by a median of 24%, and three several-fold, mostly as the defect began in another form. At the full cutoff and with opposite finite differences, 12 hops' r²SCAN prefactors moved by 0.08 of a decade (root mean square; 20%), but the harmonic approximation itself wasn't tested. Converged again in cells eight times as large, in r²SCAN at the lower cutoff, 61 barriers moved by 0.10 eV (root mean square; 12% of their mean), and most where the defect rearranges the film widely. Nine more had saddles whose filled level lay over r²SCAN's conduction edge or within 0.3 eV of it, and at least four of those ionised. Even with their electrons kept at the defect, the nine fell by 25% on average (17% in HSE06 at those structures), and two by over 75%.", "lab_check": "Nothing that this method gives for defects in this film has been checked against measurements. Against six measured amorphous oxides with Sn or Mg, HSE06's gaps were on average 31% too narrow, and HISS's and DD-PBE0's 12 and 15% off (root mean squares). What follows is of the same method in oxides of In, Ga and Zn alone. We found no measured barrier or rate that is known to be this defect's, so these values are unchecked. Models of films' anneals and transistors' drift that were built on like calculations have missed their tests against measurements.", "cell": {"atoms": "In40 Al20 O90", "side_Å": 12.38, "film's_density_g/cm³": 5.73}, "site": "cell 2, site 83 (In4), an O that was chosen at random, apart from its cell's others", "charges": [{"charge": "+1", "start": {"vacant_O_site_in_the_perfect_film": {"its_metals_(and_how_many_O_each_has)": "In at 2.14 Å (5 O), In at 2.15 Å (5 O), In at 2.22 Å (5 O), In at 2.32 Å (6 O)", "Bader_charge_e": -1.28, "electron's_potential_energy_over_the_mean_at_O_eV": 0.01}, "hydrogen_is": "H on metal", "hydrogen": [{"nearest_O_Å": 2.495, "its_metals": "In at 1.89 Å (4 O), In at 2.01 Å (4 O)", "Bader_charge_e": -0.47}]}, "search": "36 relaxations at neighbouring places, 24 NEBs and 31 saddles", "ionising": "It can give electrons to the conduction band, as it becomes a hydroxyl. In r²SCAN the lowest such way found has its top 1.66 eV over the start. That is only an upper bound, and has no rate, since the band lies well over its true edge at this k-point.", "hops": [{"hop": "H moves among the metals", "saddles_on_the_way": 1, "H_moves_Å": [3.32], "film's_change": {"furthest_move": "O by 0.78 Å", "move_over_0.5_Å": "1 O", "bonds_broken": "1 In–O"}, "saddle": {"its_unstable_mode_moves_most": "H", "hydrogen": [{"nearest_O_Å": 2.228, "its_metals": "In at 1.73 Å (4 O)", "Bader_charge_e": -0.38}], "atoms_within_3.5_Å_of_the_moving_H_xyz": "H 0.00 0.00 0.00; In 0.50 0.28 -1.63; O 0.12 0.85 2.06; O 0.03 -1.91 1.32; In -1.55 -0.60 1.84; O 0.14 -1.78 -1.87; O 1.35 2.22 -0.42; In 1.57 -0.63 2.04; Al 0.70 2.34 1.29; O -1.00 1.63 -2.17; In 0.56 -3.12 -0.36; O -2.98 0.74 1.34; O 3.26 0.29 1.20", "imaginary_wavenumber_cm⁻¹": 356}, "end": {"hydrogen_is": "H on metal", "hydrogen": [{"nearest_O_Å": 2.625, "its_metals": "In at 2.01 Å (5 O), In at 2.08 Å (4 O)", "Bader_charge_e": -0.49}]}, "end_over_the_start_eV": {"r²SCAN": 0.56, "HSE06": 0.53, "DD-PBE0": 0.53, "HISS": 0.53, "HSE06, relaxed": 0.53}, "barrier_eV": {"r²SCAN": 0.97, "HSE06": 0.93, "DD-PBE0": 0.94, "HISS": 0.96, "HSE06, relaxed": 0.93}, "barrier's_range_across_methods": {"eV": 0.04, "percent_of_their_mean": 4}, "repeats": [{"method": "r²SCAN in VASP 6.6.1, with its usual PAW potentials (In_d, Al, O and H), at 600 eV and at the same k-point and structures. Where a filled level lies within 0.5 eV of the conduction edge, the lower of a singlet and a triplet is taken. A charged cell's PBEsol start warns of BRMIX, as it begins from neutral atoms.", "barrier_eV": 0.98}], "zero-point_change_eV": -0.01, "rates": {"100 °C": {"prefactor_THz": 5.8, "log10_of_the_rate_per_second": {"r²SCAN": -0.3, "HSE06": 0.2, "DD-PBE0": 0.1, "HISS": -0.2, "HSE06, relaxed": 0.2}, "range_in_decades": 0.5, "H's_rate_over_D's": 1.3}, "250 °C": {"prefactor_THz": 6.0, "log10_of_the_rate_per_second": {"r²SCAN": 3.5, "HSE06": 3.8, "DD-PBE0": 3.8, "HISS": 3.5, "HSE06, relaxed": 3.8}, "range_in_decades": 0.4, "H's_rate_over_D's": 1.3}, "400 °C": {"prefactor_THz": 6.2, "log10_of_the_rate_per_second": {"r²SCAN": 5.6, "HSE06": 5.8, "DD-PBE0": 5.8, "HISS": 5.6, "HSE06, relaxed": 5.8}, "range_in_decades": 0.3, "H's_rate_over_D's": 1.3}}}, {"hop": "H moves among the metals", "saddles_on_the_way": 1, "H_moves_Å": [2.88], "film's_change": {"furthest_move": "O by 2.09 Å", "move_over_0.5_Å": "3 O and 1 Al", "bonds_broken": "4 In–O and 1 Al–O", "bonds_made": "3 In–O and 1 Al–O"}, "saddle": {"its_unstable_mode_moves_most": "H", "hydrogen": [{"nearest_O_Å": 2.718, "its_metals": "In at 1.73 Å (3 O)", "Bader_charge_e": -0.33}], "atoms_within_3.5_Å_of_the_moving_H_xyz": "H 0.00 0.00 0.00; In -1.61 0.62 -0.12; O 1.96 -1.87 0.14; O 0.78 2.31 -1.20; O -2.46 -1.29 -0.18; O 0.97 0.61 2.63; O -0.97 2.56 1.00; O 2.63 1.17 0.49; In 2.42 -0.56 1.73; In 1.19 2.60 1.02; In 2.37 1.04 -1.66; O 1.85 -0.50 -2.81; O -0.90 -2.10 -2.53; In -1.66 -2.79 1.08", "imaginary_wavenumber_cm⁻¹": 109}, "end": {"hydrogen_is": "H on metal", "hydrogen": [{"nearest_O_Å": 2.554, "its_metals": "In at 1.76 Å (3 O), In at 2.24 Å (5 O)", "Bader_charge_e": -0.43}]}, "end_over_the_start_eV": {"r²SCAN": 0.88, "HSE06": 0.85, "DD-PBE0": 0.84, "HISS": 0.85, "HSE06, relaxed": 0.85}, "barrier_eV": {"r²SCAN": 1.18, "HSE06": 1.11, "DD-PBE0": 1.1, "HISS": 1.08, "HSE06, relaxed": 1.1}, "barrier's_range_across_methods": {"eV": 0.1, "percent_of_their_mean": 9}, "zero-point_change_eV": 0.02, "rates": {"100 °C": {"prefactor_THz": 4.7, "log10_of_the_rate_per_second": {"r²SCAN": -3.2, "HSE06": -2.4, "DD-PBE0": -2.1, "HISS": -1.9, "HSE06, relaxed": -2.2}, "range_in_decades": 1.3, "H's_rate_over_D's": 1.1}, "250 °C": {"prefactor_THz": 6.0, "log10_of_the_rate_per_second": {"r²SCAN": 1.4, "HSE06": 2.1, "DD-PBE0": 2.2, "HISS": 2.4, "HSE06, relaxed": 2.1}, "range_in_decades": 0.9, "H's_rate_over_D's": 1.0}, "400 °C": {"prefactor_THz": 6.8, "log10_of_the_rate_per_second": {"r²SCAN": 4.0, "HSE06": 4.5, "DD-PBE0": 4.6, "HISS": 4.7, "HSE06, relaxed": 4.6}, "range_in_decades": 0.7, "H's_rate_over_D's": 1.0}}}, {"hop": "from H on metal to a hydroxyl", "saddles_on_the_way": 1, "H_moves_Å": [3.85], "film's_change": {"furthest_move": "In by 0.59 Å", "move_over_0.5_Å": "1 In"}, "saddle": {"its_unstable_mode_moves_most": "H", "hydrogen": [{"nearest_O_Å": 1.295, "next_O_Å": 2.55, "between_those_O_Å": 2.67, "nearest_O's_metals": "Al at 1.78 Å (4 O), Al at 1.81 Å (4 O), In at 2.32 Å (6 O)", "Bader_charge_e": 0.03}], "atoms_within_3.5_Å_of_the_moving_H_xyz": "H 0.00 0.00 0.00; O -0.20 -1.24 -0.30; In 1.53 1.35 -0.58; In -1.16 1.52 1.09; Al 1.41 -1.47 -1.10; O 1.34 -0.11 -2.17; O -1.01 -0.14 2.41; Al -0.55 -2.49 0.93; In -2.35 -0.96 -1.11; O -2.86 0.27 0.51; O 2.74 -1.09 0.03; O 0.40 2.88 0.51; O 0.74 -2.41 2.06; O 1.80 0.32 2.85; O -2.31 -2.46 0.84", "imaginary_wavenumber_cm⁻¹": 1270}, "end": {"hydrogen_is": "a hydroxyl", "hydrogen": [{"nearest_O_Å": 0.988, "next_O_Å": 1.75, "between_those_O_Å": 2.71, "nearest_O's_metals": "Al at 1.80 Å (4 O), In at 2.32 Å (6 O), In at 2.41 Å (4 O)", "Bader_charge_e": 0.61}], "trapped_electrons": {"of_the_highest_filled_level": "In with 4 O has 21% (and gains 0.62 e), In with 4 O has 15% (and gains 0.41 e)", "closest_of_those_metals": "In–In at 2.90 Å, against 3.54 in the perfect film"}}, "end_over_the_start_eV": {"r²SCAN": 0.33, "HSE06": 0.21, "DD-PBE0": 0.24, "HISS": 0.36, "HSE06, relaxed": 0.2}, "barrier_eV": {"r²SCAN": 1.42, "HSE06": 1.42, "DD-PBE0": 1.47, "HISS": 1.64, "HSE06, relaxed": 1.41}, "barrier's_range_across_methods": {"eV": 0.22, "percent_of_their_mean": 15}, "zero-point_change_eV": -0.08, "rates": {"100 °C": {"prefactor_THz": 300.0, "log10_of_the_rate_per_second": {"r²SCAN": -4.7, "HSE06": -4.7, "DD-PBE0": -5.3, "HISS": -7.6, "HSE06, relaxed": -4.6}, "range_in_decades": 3.0, "H's_rate_over_D's": 3.8}, "250 °C": {"prefactor_THz": 99.0, "log10_of_the_rate_per_second": {"r²SCAN": 0.3, "HSE06": 0.3, "DD-PBE0": -0.1, "HISS": -1.8, "HSE06, relaxed": 0.4}, "range_in_decades": 2.2, "H's_rate_over_D's": 2.1}, "400 °C": {"prefactor_THz": 67.0, "log10_of_the_rate_per_second": {"r²SCAN": 3.2, "HSE06": 3.2, "DD-PBE0": 2.9, "HISS": 1.6, "HSE06, relaxed": 3.2}, "range_in_decades": 1.7, "H's_rate_over_D's": 1.8}}}]}], "note_on_the_runs": "A run of rough relaxations has up to four, with the time of all and the steps of the longest.", "run_times": ["rough r²SCAN relaxations of a search, in our DFT code, 9 runs (150 atoms): 347 to 1,265 s each on 4 vCPUs (AMD EPYC, AMD EPYC 9755, Intel Xeon).", "rough r²SCAN bands, with their saddles and descents, in our DFT code, 24 runs (150 atoms): 147 to 4,673 s each on 4 vCPUs (AMD EPYC, AMD EPYC 9755, Intel Xeon).", "r²SCAN saddle search and single point, in our DFT code, 4 runs (150 atoms): 143 to 545 s each on 8 vCPUs (AMD EPYC, AMD EPYC 9755, Intel Xeon).", "single points in HSE06, DD-PBE0, HISS, with the search for lower states, in our DFT code, 5 runs (150 atoms): 34 to 41 s each on one H100.", "HSE06 saddle search and single point, in our DFT code, 3 runs (150 atoms): 25 s each on one H100.", "r²SCAN relaxation and single point, in our DFT code, 3 runs (150 atoms): 441 to 450 s each on 8 vCPUs (Intel Xeon).", "HSE06 relaxation and single point, in our DFT code, 3 runs (150 atoms): 19 to 25 s each on one H100.", "the whole cell's rough r²SCAN force constants, by finite differences, in our DFT code, 4 runs (150 atoms): 128 to 141 s each on one H100.", "single points with the search for lower states, in our DFT code, with no result as it stopped with an error: 2 s on one H100.", "single points in HSE06, DD-PBE0, HISS, with the search for lower states, in our DFT code (150 atoms): 589 s on 16 vCPUs (AMD EPYC)."]}